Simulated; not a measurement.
{"formula": "Y2ZrIr3", "space_group": "P6_3/mmc", "property": "Bader charges", "method": {"name": "r²SCAN, with Bader's analysis of the density", "program": "our DFT code", "known_error": "In our tests on over 100 crystals, our DFT code's and VASP's mean charges of an element differed by 0.01 e in the median, and by about 0.3 e at most, in perchlorates, where our DFT code's match a calculation with all the electrons."}, "notes": ["A Bader charge is not an oxidation state: in a salt it's usually smaller, and in an alloy it also counts how the atoms share the space.", "Our own script averages the atoms' charges, and gives any maximum of the density on a bond between two like atoms of a non-metal or metalloid to those atoms.", "Electrons between the atoms, as in an electride, count as an atom's unless the density has a maximum there.", "The values leave out spin–orbit coupling."], "values": {"mean_charges_e": {"Y": 1.64, "Zr": 1.42, "Ir": -1.57}, "mean_basin_volumes_Å3": {"Y": 14.9, "Zr": 13.8, "Ir": 24.3}}, "structure": {"cell": {"a": 5.705, "c": 8.268}, "sites": [["Y", "4f", "1/3", "2/3", 0.0613], ["Zr", "2a", 0, 0, 0], ["Ir", "6h", 0.825, 0.65, 0.25]], "relaxed_in": "r²SCAN", "starting_structure": "a guess, made by putting other elements into another crystal's structure, and relaxing or resizing it with learned potentials"}, "ground_state": {"method": "r²SCAN", "program": "our DFT code", "energy_above_hull_meV_per_atom": 0, "magnetic_order": "none"}, "run_times": {"this_property": ["Our DFT code, r²SCAN single point with Bader charges (12 atoms, 486 k-points): 31 s on 4 vCPUs (AMD EPYC)."]}}